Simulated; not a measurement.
{"series": "Selective deposition: Mo(NMe₂)₄ [tetrakis(dimethylamido)molybdenum] on a layer of each inhibitor on amorphous Si₃N₄ with 4.3 NH₂ and 4.3 NH per nm²", "what_changes": "the inhibitor", "about": "These values are gathered from the members' own records, and the series may have further members that aren't given here. A pair of members is compared in the methods that have both. The methods disagree on it if two put it in opposite orders, each by more than any stated margin, and it's otherwise too close to tell if one is within that margin. Signs are counted likewise. A percentage is null where the mean size is within the margin. Agreement between methods doesn't show that they're right.", "quantities": [{"quantity": "the whole precursor's adsorption energy on the full layer, in eV", "methods_and_checks": ["Plane-wave PAW DFT on slabs in the DFT code. Learned potentials proposed the structures, r²SCAN+rVV10 converged them, and any other method is a single point on those. Energies have no zero-point terms. Each member has the fastest of its searched reactions, by transition-state theory at 250 °C and 10 Pa, so the sort can change along the series. A product can fall back until its by-product leaves, or until a further step uses it up, which is assumed to take a second. An H atom that splits off an arriving molecule on a metal is assumed not to return. The layer is one packing in a small periodic cell, on an ideal slab, and a missing molecule repeats in every cell. A real layer has a range of gaps, and boundaries and dirt, and can spread aside to make room. A co-reactant can also change it, as by hydrolysing a silane's remaining ligands. So these numbers don't say whether a real film grows. No barrier in a layer has been checked against a measurement. Forty cases on layers were searched again, from another seed and with twice the effort. In r²SCAN+rVV10, 76 bound states moved by 0.06 eV on average (5% of the binding), and three were lower by 0.2 to 0.9 eV. 126 reactions' tops moved by 0.15 eV (13% of their mean distance from the gas's level): 12 were lower by 0.2 to 1.3 eV, and 14 higher by 0.2 to 1.0. So the fastest rate at 250 °C moved over a hundredfold on 17 of 75 faces. Both searches share their potentials and their rules for sites, and can miss the same path. These are calculated steps on ideal slabs, and no forecast of whether or where a film grows, even where the methods agree. A rule that we built on such steps called 22 of 50 published cases of selective deposition rightly (44%), where always saying “no selectivity” gets 25."], "members": [{"member": "Hacac [acetylacetone (enol)]", "r²SCAN+rVV10": -0.94, "rev-vdW-DF2": -0.87, "optB88-vdW": -1.16, "HSE06-D3(BJ)": -0.54}]}, {"quantity": "the energy of the fastest reaction's top on the full layer, from the reactants, in eV", "methods_and_checks": ["Plane-wave PAW DFT on slabs in the DFT code. Learned potentials proposed the structures, r²SCAN+rVV10 converged them, and any other method is a single point on those. Energies have no zero-point terms. Each member has the fastest of its searched reactions, by transition-state theory at 250 °C and 10 Pa, so the sort can change along the series. A product can fall back until its by-product leaves, or until a further step uses it up, which is assumed to take a second. An H atom that splits off an arriving molecule on a metal is assumed not to return. The layer is one packing in a small periodic cell, on an ideal slab, and a missing molecule repeats in every cell. A real layer has a range of gaps, and boundaries and dirt, and can spread aside to make room. A co-reactant can also change it, as by hydrolysing a silane's remaining ligands. So these numbers don't say whether a real film grows. No barrier in a layer has been checked against a measurement. Forty cases on layers were searched again, from another seed and with twice the effort. In r²SCAN+rVV10, 76 bound states moved by 0.06 eV on average (5% of the binding), and three were lower by 0.2 to 0.9 eV. 126 reactions' tops moved by 0.15 eV (13% of their mean distance from the gas's level): 12 were lower by 0.2 to 1.3 eV, and 14 higher by 0.2 to 1.0. So the fastest rate at 250 °C moved over a hundredfold on 17 of 75 faces. Both searches share their potentials and their rules for sites, and can miss the same path. These are calculated steps on ideal slabs, and no forecast of whether or where a film grows, even where the methods agree. A rule that we built on such steps called 22 of 50 published cases of selective deposition rightly (44%), where always saying “no selectivity” gets 25."], "members": [{"member": "Hacac [acetylacetone (enol)]", "note": "[C₅H₇O₂]* + Mo(NMe₂)₄ → NMe₂* + [C₅H₇O₂]Mo(NMe₂)₃, where the inhibitor's group is in square brackets. Its top is a constrained structure, and no saddle.", "r²SCAN+rVV10": 4.48, "rev-vdW-DF2": 4.61, "optB88-vdW": 4.34, "HSE06-D3(BJ)": 5.23}]}, {"quantity": "the whole precursor's adsorption energy on the layer with one molecule missing, in eV", "methods_and_checks": ["Plane-wave PAW DFT on slabs in the DFT code. Learned potentials proposed the structures, r²SCAN+rVV10 converged them, and any other method is a single point on those. Energies have no zero-point terms. Each member has the fastest of its searched reactions, by transition-state theory at 250 °C and 10 Pa, so the sort can change along the series. A product can fall back until its by-product leaves, or until a further step uses it up, which is assumed to take a second. An H atom that splits off an arriving molecule on a metal is assumed not to return. The layer is one packing in a small periodic cell, on an ideal slab, and a missing molecule repeats in every cell. A real layer has a range of gaps, and boundaries and dirt, and can spread aside to make room. A co-reactant can also change it, as by hydrolysing a silane's remaining ligands. So these numbers don't say whether a real film grows. No barrier in a layer has been checked against a measurement. Forty cases on layers were searched again, from another seed and with twice the effort. In r²SCAN+rVV10, 76 bound states moved by 0.06 eV on average (5% of the binding), and three were lower by 0.2 to 0.9 eV. 126 reactions' tops moved by 0.15 eV (13% of their mean distance from the gas's level): 12 were lower by 0.2 to 1.3 eV, and 14 higher by 0.2 to 1.0. So the fastest rate at 250 °C moved over a hundredfold on 17 of 75 faces. Both searches share their potentials and their rules for sites, and can miss the same path. These are calculated steps on ideal slabs, and no forecast of whether or where a film grows, even where the methods agree. A rule that we built on such steps called 22 of 50 published cases of selective deposition rightly (44%), where always saying “no selectivity” gets 25."], "members": [{"member": "Hacac [acetylacetone (enol)]", "r²SCAN+rVV10": -1.03, "rev-vdW-DF2": -0.99, "optB88-vdW": -1.26, "HSE06-D3(BJ)": -0.55}]}, {"quantity": "the energy of the fastest reaction's top on the layer with one molecule missing, from the reactants, in eV", "methods_and_checks": ["Plane-wave PAW DFT on slabs in the DFT code. Learned potentials proposed the structures, r²SCAN+rVV10 converged them, and any other method is a single point on those. Energies have no zero-point terms. Each member has the fastest of its searched reactions, by transition-state theory at 250 °C and 10 Pa, so the sort can change along the series. A product can fall back until its by-product leaves, or until a further step uses it up, which is assumed to take a second. An H atom that splits off an arriving molecule on a metal is assumed not to return. The layer is one packing in a small periodic cell, on an ideal slab, and a missing molecule repeats in every cell. A real layer has a range of gaps, and boundaries and dirt, and can spread aside to make room. A co-reactant can also change it, as by hydrolysing a silane's remaining ligands. So these numbers don't say whether a real film grows. No barrier in a layer has been checked against a measurement. Forty cases on layers were searched again, from another seed and with twice the effort. In r²SCAN+rVV10, 76 bound states moved by 0.06 eV on average (5% of the binding), and three were lower by 0.2 to 0.9 eV. 126 reactions' tops moved by 0.15 eV (13% of their mean distance from the gas's level): 12 were lower by 0.2 to 1.3 eV, and 14 higher by 0.2 to 1.0. So the fastest rate at 250 °C moved over a hundredfold on 17 of 75 faces. Both searches share their potentials and their rules for sites, and can miss the same path. These are calculated steps on ideal slabs, and no forecast of whether or where a film grows, even where the methods agree. A rule that we built on such steps called 22 of 50 published cases of selective deposition rightly (44%), where always saying “no selectivity” gets 25."], "members": [{"member": "Hacac [acetylacetone (enol)]", "note": "N–H* + Mo(NMe₂)₄ → N–Mo(NMe₂)₃* + HNMe₂.", "r²SCAN+rVV10": 2.64, "rev-vdW-DF2": 2.9, "optB88-vdW": 2.45, "HSE06-D3(BJ)": 2.97}]}]}